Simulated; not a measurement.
{"series": "Thermal ALD from MoCp(CO)2(NO) and O2 and then H2", "what_changes": "the film or its face", "about": "These values are gathered from the members' own records, and the series may have further members that aren't given here. A pair of members is compared in the methods that have both. The methods disagree on it if two put it in opposite orders, each by more than any stated margin, and it's otherwise too close to tell if one is within that margin. Signs are counted likewise. A percentage is null where the mean size is within the margin. Agreement between methods doesn't show that they're right.", "quantities": [{"quantity": "the lowest temperature at which the film grows, limited or not, in K", "methods_and_checks": ["Our own mean-field simulations of thermal ALD on one face of the film, every 25 °C from 50 to 650 °C, with rate constants from plane-wave DFT: rev-vdW-DF2's structures and vibrations, and each functional's single points. Doses are 10 Pa of the precursor for 2 s and 100 Pa of each co-reactant for 10 s. optB88-vdW is close kin to rev-vdW-DF2, and RPBE has no dispersion, which can give a molecule a false barrier to landing. The model has only the film's own surface and buries free carbon only where a quantity says so, so it can miss the decomposition that ends a real window. It assumes that by-products never return, so that an uphill cycle can run, that a dose of Si or B limits itself, and that just one layer of a compound film can react in a cycle, and mixes freely. It also assumes that H and a co-reactant's own species don't crowd the precursor's, though in DFT's layers they do. Many windows rest on that, so a note gives rev-vdW-DF2's value with shared crowding where it differs. Each cycle has its own list of steps, whose choice can change a carbon-bearing precursor's growth hundreds of times, and decide whether there is any. A full layer can jam, since a step's products need their whole size in it, which can give a false lack of growth. Growth can be very sensitive to those sizes: making one residue 7% smaller cut one cycle's a hundredfold, and giving fragments that differ only in H their own sizes, in place of one, moved some onsets by over 200 K, in several functionals alike. Growth counts as the film's where it's near its composition, the precursor doesn't go on depositing with its residues, and no one foreign solid stays favoured, with over one atom a nm² of its foreign elements on the face, through all the doses (in unlimited growth, the precursor's) of the last cycle, or of most of the last ones where they swing. One usually is after some dose, so a real film may be impure. Growth doesn't count as self-limited where a longer dose of the precursor, or of a co-reactant with Al or Zn, was found to raise the deposit steeply, to several layers. All four functionals put every checked deposition from a halide, a carbonyl or RuO4 too far uphill, by about half of its enthalpy's mean size, so a lack of growth, or etching, may be false even where they agree. This model missed our pass mark against published processes (70% of each outcome right, and temperatures within 50 K, better than guessing their median and 75% in order). So did an earlier version, whose cases guided its changes. It ran at its own doses, on flat faces, and is fitted to no case, but wasn't built blind to any. Growth counted, self-limited or not, at any temperature that the paper tried, unless one foreign solid stayed favoured. The figures are rev-vdW-DF2's. Its new cases are too few for a pass. Of 6 processes that grew the metal, it grew it in 3, but all of those are just old cases with one more dose. In 6 that grew an oxide or a nitride, it grew no metal, but nothing else either. For 7 precursors, its temperatures of decomposition were a mean 219 K from the published ones (42% of the absolute temperature; +162 K with its sign), or 120 K (23%; +40 K) if their carbon can become graphite, against 85 K for guessing their median. Many of the published ones are only upper bounds, and one is disputed. On the old cases, which are no test of the changes, it grew the metal in 19 of the 24 that did (RPBE in 4, and rev-vdW-DF2 in 2 if every adsorbate crowds every other), and wrongly in 3 of the 11 that didn't. It was off by 78 K (16%; +58 K) in 18 lowest reported temperatures of growth, against 47 K for guessing, and by 267 K (50%; +255 K) in 8 of decomposition, or 126 K (24%; +37 K) with graphite, against 86 K. Temperatures outside 50 to 650 °C count as those ends, and without graphite 9 of the 15 precursors didn't decompose below 650 °C. Most of the processes that grew the metal burn the ligands of Ru, Rh or Ir, and none confirms the model's growth from a chloride, or of a silicide or an aluminide. The model also missed our pass mark on published processes for Co, Cu, Ni, Pt, W and four nitrides, with no silicide or aluminide among them. They were listed beforehand, but the model was then changed after runs on closely related cycles, and a few weren't calculated. In rev-vdW-DF2 it grew the metal in 13 of 15 that did (7 if every adsorbate crowds every other, and 4 in RPBE), though two of those were only a Cu precursor's own decomposition. The count stayed at 13 until more of nitrogen's steps were added, which made it 14, but that came after these results had been seen, so the gain is no test. It grew the metal in just 2 of 12 more that had been set aside as poorer tests. It grew a conducting nitride in 2 of 10 that did, and only from 450 °C. Of 28 that gave an oxide, another nitride or nothing, it wrongly grew the conductor in 11 (4 with that crowding), and nothing in 14. With O₂ or O₃ as the only co-reactant, all 12 processes of Co, Cu, Ni and W really gave oxides, but it gave the metal in 7. It was off by a mean 122 K (23% of the absolute temperature; +89 K with its sign) in 11 lowest reported temperatures of growth, most of all on the nitrides, against 79 K for guessing their median. In 11 temperatures of decomposition, many only bounds and none on Cu or Ni, it was off by 264 K (51%; +264 K), or 135 K (26%; +84 K) with graphite, against 66 K. Those figures count as 650 °C the 2 that didn't grow below that, and the 7 that didn't decompose (1 with graphite)."], "members": [{"member": "Mo(110)", "note": "With shared crowding, none. The cycles already deposit from 573 K in rev-vdW-DF2 (solid MoO2), 598 K in r²SCAN+rVV10 (solid MoO2), 573 K in optB88-vdW (solid MoO2) and 573 K in RPBE (solid Mo4O11), and only the favouring of that solid keeps this from counting. How much of it would form wasn't calculated. At 375 °C, in most or all of the last cycles, rev-vdW-DF2 favours solid C after MoCp(CO)2(NO), by 0.91 eV an atom; and MoO2 after O2, by 1.53 eV an atom. The model keeps such atoms on top, for another dose to remove, so a real film may be less pure, or that solid. The precursor's carbon has no sink in the model's main runs, so any that stays shuts the face, and limits the growth by assumption. A lack of deposition by the precursor alone, or a window's upper end, is therefore no sign that it's stable. In the other limit, if its carbon can also become graphite with no barrier, which may be too easy, the precursor alone first goes on depositing at 575 °C in rev-vdW-DF2. Only bare C atoms and chains become graphite, so any other fragments can jam the face, and delay that by over 100 K. At 375 to 400 °C in rev-vdW-DF2; 375 to 400 °C in r²SCAN+rVV10; 325 °C in optB88-vdW; 325 °C in RPBE the cycles don't settle, but swing, and their mean is given. Such swings need the model's uniform layer, and may not be real. Near or below the simulated amounts of O*, DFT's layers rebuild the face or react, so their saturation is unsure, and a real face may go on reacting.", "rev-vdW-DF2": 598.0, "r²SCAN+rVV10": 673.0, "optB88-vdW": 598.0, "RPBE": 598.0}, {"member": "Mo(111)", "note": "With shared crowding, 898 K. The cycles already deposit from 548 K in rev-vdW-DF2 (solid MoO2), 573 K in r²SCAN+rVV10 (solid MoO2) and 548 K in optB88-vdW (solid MoO2), and only the favouring of that solid keeps this from counting. How much of it would form wasn't calculated. At 375 °C rev-vdW-DF2 favours solid C after MoCp(CO)2(NO), by 0.74 eV an atom; and MoO2 after O2, by 1.53 eV an atom. The model keeps such atoms on top, for another dose to remove, so a real film may be less pure, or that solid. As the precursor lands, a ligand already lets go of much of its hold on the metal, so its binding includes that, and its first barriers aren't those of the whole molecule. Whether a search finds such a form is partly chance, and can make similar precursors' binding differ by over 2 eV. The precursor's carbon has no sink in the model's main runs, so any that stays shuts the face, and limits the growth by assumption. A lack of deposition by the precursor alone, or a window's upper end, is therefore no sign that it's stable. In the other limit, if its carbon can also become graphite with no barrier, which may be too easy, the precursor alone first goes on depositing at 300 °C in rev-vdW-DF2. Only bare C atoms and chains become graphite, so any other fragments can jam the face, and delay that by over 100 K. MoO3 leaves as fast as its vapour pressure in the model allows at 625 to 650 °C in rev-vdW-DF2; 300 to 375 °C in RPBE. That rate is an upper bound, and the pressure can be several powers of ten off, so any etching, onset or end of growth there is unsure. At 325 °C in RPBE the cycles don't settle, but swing, and their mean is given. Such swings need the model's uniform layer, and may not be real. Up to 400 °C the film is etched as MoO3 in only some functionals (375 °C in RPBE), so that may be their error. At 375 °C that gas's vapour pressure is about 1e-15 Pa in rev-vdW-DF2, 1e-18 Pa in r²SCAN+rVV10, 1e-16 Pa in optB88-vdW and 1e-4 Pa in RPBE. Near or below the simulated amounts of O*, DFT's layers rebuild the face or react, so their saturation is unsure, and a real face may go on reacting.", "rev-vdW-DF2": 598.0, "r²SCAN+rVV10": 623.0, "optB88-vdW": 623.0, "RPBE": 598.0}, {"member": "Mo(321)", "note": "With shared crowding, 673 K. The cycles already deposit from 473 K in rev-vdW-DF2 (solid MoO2), 498 K in r²SCAN+rVV10 (solid MoO2), 498 K in optB88-vdW (solid MoO2) and 523 K in RPBE (solid Mo4O11), and only the favouring of that solid keeps this from counting. How much of it would form wasn't calculated. At 350 °C rev-vdW-DF2 favours solid C after MoCp(CO)2(NO), by 0.80 eV an atom; and MoO2 after O2, by 1.55 eV an atom; and MoO2 after H2, by 0.41 eV an atom. The model keeps such atoms on top, for another dose to remove, so a real film may be less pure, or that solid. In the model all sites are alike, and each fragment and top has the best place that was found, so on this face every site can act as the step's edge, and the terraces have no paths of their own. The precursor's carbon has no sink in the model's main runs, so any that stays shuts the face, and limits the growth by assumption. A lack of deposition by the precursor alone, or a window's upper end, is therefore no sign that it's stable. In the other limit, if its carbon can also become graphite with no barrier, which may be too easy, the precursor alone first goes on depositing at 525 °C in rev-vdW-DF2. Only bare C atoms and chains become graphite, so any other fragments can jam the face, and delay that by over 100 K. MoO3 leaves as fast as its vapour pressure in the model allows at 325 to 375 °C in RPBE. That rate is an upper bound, and the pressure can be several powers of ten off, so any etching, onset or end of growth there is unsure. At 175 °C in rev-vdW-DF2; 200 °C in r²SCAN+rVV10; 175 to 250 °C in optB88-vdW the cycles don't settle, but swing, and their mean is given. Such swings need the model's uniform layer, and may not be real. Up to 400 °C the film is etched as MoO3 in only some functionals (350 °C in RPBE), so that may be their error. At 350 °C that gas's vapour pressure is about 1e-16 Pa in rev-vdW-DF2, 1e-20 Pa in r²SCAN+rVV10, 1e-17 Pa in optB88-vdW and 1e-5 Pa in RPBE. Near or below the simulated amounts of C*, N* and O*, DFT's layers rebuild the face or react, so their saturation is unsure, and a real face may go on reacting.", "rev-vdW-DF2": 573.0, "r²SCAN+rVV10": 648.0, "optB88-vdW": 598.0, "RPBE": 598.0}], "agreement": {"margin": 25.0, "all methods but RPBE": {"on_each_member's_sign": {"agree": 3, "disagree": 0}, "on_each_pair's_order": {"agree": 0, "disagree": 0, "too_close_to_tell": 3}}, "all methods": {"on_each_member's_sign": {"agree": 3, "disagree": 0}, "on_each_pair's_order": {"agree": 0, "disagree": 0, "too_close_to_tell": 3}}, "r²SCAN+rVV10 against rev-vdW-DF2": {"on_each_member's_sign": {"agree": 3, "disagree": 0}, "on_each_pair's_order": {"agree": 0, "disagree": 0, "too_close_to_tell": 3}, "mean_difference": 58.3, "mean_absolute_difference_as_percent_of_the_mean_size": 9.9, "mean_absolute_difference_in_changes_between_members_as_percent_of_their_mean_size": null}, "optB88-vdW against rev-vdW-DF2": {"on_each_member's_sign": {"agree": 3, "disagree": 0}, "on_each_pair's_order": {"agree": 0, "disagree": 0, "too_close_to_tell": 3}, "mean_difference": 16.7, "mean_absolute_difference_as_percent_of_the_mean_size": 2.8, "mean_absolute_difference_in_changes_between_members_as_percent_of_their_mean_size": null}, "RPBE against rev-vdW-DF2": {"on_each_member's_sign": {"agree": 3, "disagree": 0}, "on_each_pair's_order": {"agree": 0, "disagree": 0, "too_close_to_tell": 3}, "mean_difference": 8.33, "mean_absolute_difference_as_percent_of_the_mean_size": 1.4, "mean_absolute_difference_in_changes_between_members_as_percent_of_their_mean_size": null}}}, {"quantity": "the lowest temperature at which one dose of the precursor by itself leaves a C atom a nm² in broken ligands, in K", "methods_and_checks": ["Our own mean-field simulations of thermal ALD on one face of the film, every 25 °C from 50 to 650 °C, with rate constants from plane-wave DFT: rev-vdW-DF2's structures and vibrations, and each functional's single points. Doses are 10 Pa of the precursor for 2 s and 100 Pa of each co-reactant for 10 s. optB88-vdW is close kin to rev-vdW-DF2, and RPBE has no dispersion, which can give a molecule a false barrier to landing. The model has only the film's own surface and buries free carbon only where a quantity says so, so it can miss the decomposition that ends a real window. It assumes that by-products never return, so that an uphill cycle can run, that a dose of Si or B limits itself, and that just one layer of a compound film can react in a cycle, and mixes freely. It also assumes that H and a co-reactant's own species don't crowd the precursor's, though in DFT's layers they do. Many windows rest on that, so a note gives rev-vdW-DF2's value with shared crowding where it differs. Each cycle has its own list of steps, whose choice can change a carbon-bearing precursor's growth hundreds of times, and decide whether there is any. A full layer can jam, since a step's products need their whole size in it, which can give a false lack of growth. Growth can be very sensitive to those sizes: making one residue 7% smaller cut one cycle's a hundredfold, and giving fragments that differ only in H their own sizes, in place of one, moved some onsets by over 200 K, in several functionals alike. Growth counts as the film's where it's near its composition, the precursor doesn't go on depositing with its residues, and no one foreign solid stays favoured, with over one atom a nm² of its foreign elements on the face, through all the doses (in unlimited growth, the precursor's) of the last cycle, or of most of the last ones where they swing. One usually is after some dose, so a real film may be impure. Growth doesn't count as self-limited where a longer dose of the precursor, or of a co-reactant with Al or Zn, was found to raise the deposit steeply, to several layers. All four functionals put every checked deposition from a halide, a carbonyl or RuO4 too far uphill, by about half of its enthalpy's mean size, so a lack of growth, or etching, may be false even where they agree. This model missed our pass mark against published processes (70% of each outcome right, and temperatures within 50 K, better than guessing their median and 75% in order). So did an earlier version, whose cases guided its changes. It ran at its own doses, on flat faces, and is fitted to no case, but wasn't built blind to any. Growth counted, self-limited or not, at any temperature that the paper tried, unless one foreign solid stayed favoured. The figures are rev-vdW-DF2's. Its new cases are too few for a pass. Of 6 processes that grew the metal, it grew it in 3, but all of those are just old cases with one more dose. In 6 that grew an oxide or a nitride, it grew no metal, but nothing else either. For 7 precursors, its temperatures of decomposition were a mean 219 K from the published ones (42% of the absolute temperature; +162 K with its sign), or 120 K (23%; +40 K) if their carbon can become graphite, against 85 K for guessing their median. Many of the published ones are only upper bounds, and one is disputed. On the old cases, which are no test of the changes, it grew the metal in 19 of the 24 that did (RPBE in 4, and rev-vdW-DF2 in 2 if every adsorbate crowds every other), and wrongly in 3 of the 11 that didn't. It was off by 78 K (16%; +58 K) in 18 lowest reported temperatures of growth, against 47 K for guessing, and by 267 K (50%; +255 K) in 8 of decomposition, or 126 K (24%; +37 K) with graphite, against 86 K. Temperatures outside 50 to 650 °C count as those ends, and without graphite 9 of the 15 precursors didn't decompose below 650 °C. Most of the processes that grew the metal burn the ligands of Ru, Rh or Ir, and none confirms the model's growth from a chloride, or of a silicide or an aluminide. The model also missed our pass mark on published processes for Co, Cu, Ni, Pt, W and four nitrides, with no silicide or aluminide among them. They were listed beforehand, but the model was then changed after runs on closely related cycles, and a few weren't calculated. In rev-vdW-DF2 it grew the metal in 13 of 15 that did (7 if every adsorbate crowds every other, and 4 in RPBE), though two of those were only a Cu precursor's own decomposition. The count stayed at 13 until more of nitrogen's steps were added, which made it 14, but that came after these results had been seen, so the gain is no test. It grew the metal in just 2 of 12 more that had been set aside as poorer tests. It grew a conducting nitride in 2 of 10 that did, and only from 450 °C. Of 28 that gave an oxide, another nitride or nothing, it wrongly grew the conductor in 11 (4 with that crowding), and nothing in 14. With O₂ or O₃ as the only co-reactant, all 12 processes of Co, Cu, Ni and W really gave oxides, but it gave the metal in 7. It was off by a mean 122 K (23% of the absolute temperature; +89 K with its sign) in 11 lowest reported temperatures of growth, most of all on the nitrides, against 79 K for guessing their median. In 11 temperatures of decomposition, many only bounds and none on Cu or Ni, it was off by 264 K (51%; +264 K), or 135 K (26%; +84 K) with graphite, against 66 K. Those figures count as 650 °C the 2 that didn't grow below that, and the 7 that didn't decompose (1 with graphite)."], "members": [{"member": "Mo(110)", "note": "With shared crowding, 698 K. The precursor's carbon has no sink in the model's main runs, so any that stays shuts the face, and limits the growth by assumption. A lack of deposition by the precursor alone, or a window's upper end, is therefore no sign that it's stable. In the other limit, if its carbon can also become graphite with no barrier, which may be too easy, the precursor alone first goes on depositing at 575 °C in rev-vdW-DF2. Only bare C atoms and chains become graphite, so any other fragments can jam the face, and delay that by over 100 K. Near or below the simulated amounts of O*, DFT's layers rebuild the face or react, so their saturation is unsure, and a real face may go on reacting.", "rev-vdW-DF2": 673.0, "r²SCAN+rVV10": 723.0, "optB88-vdW": 698.0, "RPBE": 648.0}, {"member": "Mo(111)", "note": "With shared crowding, 398 K. As the precursor lands, a ligand already lets go of much of its hold on the metal, so its binding includes that, and its first barriers aren't those of the whole molecule. Whether a search finds such a form is partly chance, and can make similar precursors' binding differ by over 2 eV. The precursor's carbon has no sink in the model's main runs, so any that stays shuts the face, and limits the growth by assumption. A lack of deposition by the precursor alone, or a window's upper end, is therefore no sign that it's stable. In the other limit, if its carbon can also become graphite with no barrier, which may be too easy, the precursor alone first goes on depositing at 300 °C in rev-vdW-DF2. Only bare C atoms and chains become graphite, so any other fragments can jam the face, and delay that by over 100 K. Near or below the simulated amounts of O*, DFT's layers rebuild the face or react, so their saturation is unsure, and a real face may go on reacting.", "rev-vdW-DF2": 373.0, "r²SCAN+rVV10": 398.0, "optB88-vdW": 398.0, "RPBE": 423.0}, {"member": "Mo(321)", "note": "Perhaps lower in rev-vdW-DF2, r²SCAN+rVV10 and optB88-vdW. In the model all sites are alike, and each fragment and top has the best place that was found, so on this face every site can act as the step's edge, and the terraces have no paths of their own. The precursor's carbon has no sink in the model's main runs, so any that stays shuts the face, and limits the growth by assumption. A lack of deposition by the precursor alone, or a window's upper end, is therefore no sign that it's stable. In the other limit, if its carbon can also become graphite with no barrier, which may be too easy, the precursor alone first goes on depositing at 525 °C in rev-vdW-DF2. Only bare C atoms and chains become graphite, so any other fragments can jam the face, and delay that by over 100 K. Near or below the simulated amounts of C*, N* and O*, DFT's layers rebuild the face or react, so their saturation is unsure, and a real face may go on reacting.", "rev-vdW-DF2": 323.0, "r²SCAN+rVV10": 323.0, "optB88-vdW": 323.0, "RPBE": 373.0}], "agreement": {"margin": 25.0, "all methods but RPBE": {"on_each_member's_sign": {"agree": 3, "disagree": 0}, "on_each_pair's_order": {"agree": 3, "disagree": 0}}, "all methods": {"on_each_member's_sign": {"agree": 3, "disagree": 0}, "on_each_pair's_order": {"agree": 3, "disagree": 0}}, "r²SCAN+rVV10 against rev-vdW-DF2": {"on_each_member's_sign": {"agree": 3, "disagree": 0}, "on_each_pair's_order": {"agree": 3, "disagree": 0}, "mean_difference": 25.0, "mean_absolute_difference_as_percent_of_the_mean_size": 5.5, "mean_absolute_difference_in_changes_between_members_as_percent_of_their_mean_size": 14.3}, "optB88-vdW against rev-vdW-DF2": {"on_each_member's_sign": {"agree": 3, "disagree": 0}, "on_each_pair's_order": {"agree": 3, "disagree": 0}, "mean_difference": 16.7, "mean_absolute_difference_as_percent_of_the_mean_size": 3.7, "mean_absolute_difference_in_changes_between_members_as_percent_of_their_mean_size": 7.1}, "RPBE against rev-vdW-DF2": {"on_each_member's_sign": {"agree": 3, "disagree": 0}, "on_each_pair's_order": {"agree": 3, "disagree": 0}, "mean_difference": 25.0, "mean_absolute_difference_as_percent_of_the_mean_size": 9.1, "mean_absolute_difference_in_changes_between_members_as_percent_of_their_mean_size": 21.4}}}, {"quantity": "the lowest temperature at which the precursor by itself goes on depositing if its carbon can also become graphite with no barrier, in K", "methods_and_checks": ["Our own mean-field simulations of thermal ALD on one face of the film, every 25 °C from 50 to 650 °C, with rate constants from plane-wave DFT: rev-vdW-DF2's structures and vibrations, and each functional's single points. Doses are 10 Pa of the precursor for 2 s and 100 Pa of each co-reactant for 10 s. optB88-vdW is close kin to rev-vdW-DF2, and RPBE has no dispersion, which can give a molecule a false barrier to landing. The model has only the film's own surface and buries free carbon only where a quantity says so, so it can miss the decomposition that ends a real window. It assumes that by-products never return, so that an uphill cycle can run, that a dose of Si or B limits itself, and that just one layer of a compound film can react in a cycle, and mixes freely. It also assumes that H and a co-reactant's own species don't crowd the precursor's, though in DFT's layers they do. Many windows rest on that, so a note gives rev-vdW-DF2's value with shared crowding where it differs. Each cycle has its own list of steps, whose choice can change a carbon-bearing precursor's growth hundreds of times, and decide whether there is any. A full layer can jam, since a step's products need their whole size in it, which can give a false lack of growth. Growth can be very sensitive to those sizes: making one residue 7% smaller cut one cycle's a hundredfold, and giving fragments that differ only in H their own sizes, in place of one, moved some onsets by over 200 K, in several functionals alike. Growth counts as the film's where it's near its composition, the precursor doesn't go on depositing with its residues, and no one foreign solid stays favoured, with over one atom a nm² of its foreign elements on the face, through all the doses (in unlimited growth, the precursor's) of the last cycle, or of most of the last ones where they swing. One usually is after some dose, so a real film may be impure. Growth doesn't count as self-limited where a longer dose of the precursor, or of a co-reactant with Al or Zn, was found to raise the deposit steeply, to several layers. All four functionals put every checked deposition from a halide, a carbonyl or RuO4 too far uphill, by about half of its enthalpy's mean size, so a lack of growth, or etching, may be false even where they agree. This model missed our pass mark against published processes (70% of each outcome right, and temperatures within 50 K, better than guessing their median and 75% in order). So did an earlier version, whose cases guided its changes. It ran at its own doses, on flat faces, and is fitted to no case, but wasn't built blind to any. Growth counted, self-limited or not, at any temperature that the paper tried, unless one foreign solid stayed favoured. The figures are rev-vdW-DF2's. Its new cases are too few for a pass. Of 6 processes that grew the metal, it grew it in 3, but all of those are just old cases with one more dose. In 6 that grew an oxide or a nitride, it grew no metal, but nothing else either. For 7 precursors, its temperatures of decomposition were a mean 219 K from the published ones (42% of the absolute temperature; +162 K with its sign), or 120 K (23%; +40 K) if their carbon can become graphite, against 85 K for guessing their median. Many of the published ones are only upper bounds, and one is disputed. On the old cases, which are no test of the changes, it grew the metal in 19 of the 24 that did (RPBE in 4, and rev-vdW-DF2 in 2 if every adsorbate crowds every other), and wrongly in 3 of the 11 that didn't. It was off by 78 K (16%; +58 K) in 18 lowest reported temperatures of growth, against 47 K for guessing, and by 267 K (50%; +255 K) in 8 of decomposition, or 126 K (24%; +37 K) with graphite, against 86 K. Temperatures outside 50 to 650 °C count as those ends, and without graphite 9 of the 15 precursors didn't decompose below 650 °C. Most of the processes that grew the metal burn the ligands of Ru, Rh or Ir, and none confirms the model's growth from a chloride, or of a silicide or an aluminide. The model also missed our pass mark on published processes for Co, Cu, Ni, Pt, W and four nitrides, with no silicide or aluminide among them. They were listed beforehand, but the model was then changed after runs on closely related cycles, and a few weren't calculated. In rev-vdW-DF2 it grew the metal in 13 of 15 that did (7 if every adsorbate crowds every other, and 4 in RPBE), though two of those were only a Cu precursor's own decomposition. The count stayed at 13 until more of nitrogen's steps were added, which made it 14, but that came after these results had been seen, so the gain is no test. It grew the metal in just 2 of 12 more that had been set aside as poorer tests. It grew a conducting nitride in 2 of 10 that did, and only from 450 °C. Of 28 that gave an oxide, another nitride or nothing, it wrongly grew the conductor in 11 (4 with that crowding), and nothing in 14. With O₂ or O₃ as the only co-reactant, all 12 processes of Co, Cu, Ni and W really gave oxides, but it gave the metal in 7. It was off by a mean 122 K (23% of the absolute temperature; +89 K with its sign) in 11 lowest reported temperatures of growth, most of all on the nitrides, against 79 K for guessing their median. In 11 temperatures of decomposition, many only bounds and none on Cu or Ni, it was off by 264 K (51%; +264 K), or 135 K (26%; +84 K) with graphite, against 66 K. Those figures count as 650 °C the 2 that didn't grow below that, and the 7 that didn't decompose (1 with graphite)."], "members": [{"member": "Mo(110)", "note": "The precursor's carbon has no sink in the model's main runs, so any that stays shuts the face, and limits the growth by assumption. A lack of deposition by the precursor alone, or a window's upper end, is therefore no sign that it's stable. In the other limit, if its carbon can also become graphite with no barrier, which may be too easy, the precursor alone first goes on depositing at 575 °C in rev-vdW-DF2. Only bare C atoms and chains become graphite, so any other fragments can jam the face, and delay that by over 100 K. Near or below the simulated amounts of O*, DFT's layers rebuild the face or react, so their saturation is unsure, and a real face may go on reacting.", "rev-vdW-DF2": 848.0, "r²SCAN+rVV10": 923.0, "optB88-vdW": 823.0, "RPBE": 873.0}, {"member": "Mo(111)", "note": "With shared crowding, 598 K. As the precursor lands, a ligand already lets go of much of its hold on the metal, so its binding includes that, and its first barriers aren't those of the whole molecule. Whether a search finds such a form is partly chance, and can make similar precursors' binding differ by over 2 eV. The precursor's carbon has no sink in the model's main runs, so any that stays shuts the face, and limits the growth by assumption. A lack of deposition by the precursor alone, or a window's upper end, is therefore no sign that it's stable. In the other limit, if its carbon can also become graphite with no barrier, which may be too easy, the precursor alone first goes on depositing at 300 °C in rev-vdW-DF2. Only bare C atoms and chains become graphite, so any other fragments can jam the face, and delay that by over 100 K. Near or below the simulated amounts of O*, DFT's layers rebuild the face or react, so their saturation is unsure, and a real face may go on reacting.", "rev-vdW-DF2": 573.0, "r²SCAN+rVV10": 598.0, "optB88-vdW": 498.0, "RPBE": 673.0}, {"member": "Mo(321)", "note": "In the model all sites are alike, and each fragment and top has the best place that was found, so on this face every site can act as the step's edge, and the terraces have no paths of their own. The precursor's carbon has no sink in the model's main runs, so any that stays shuts the face, and limits the growth by assumption. A lack of deposition by the precursor alone, or a window's upper end, is therefore no sign that it's stable. In the other limit, if its carbon can also become graphite with no barrier, which may be too easy, the precursor alone first goes on depositing at 525 °C in rev-vdW-DF2. Only bare C atoms and chains become graphite, so any other fragments can jam the face, and delay that by over 100 K. Near or below the simulated amounts of C*, N* and O*, DFT's layers rebuild the face or react, so their saturation is unsure, and a real face may go on reacting.", "rev-vdW-DF2": 798.0, "r²SCAN+rVV10": 873.0, "optB88-vdW": 798.0, "RPBE": 673.0}], "agreement": {"margin": 25.0, "all methods but RPBE": {"on_each_member's_sign": {"agree": 3, "disagree": 0}, "on_each_pair's_order": {"agree": 2, "disagree": 0, "too_close_to_tell": 1}}, "all methods": {"on_each_member's_sign": {"agree": 3, "disagree": 0}, "on_each_pair's_order": {"agree": 1, "disagree": 0, "too_close_to_tell": 2}}, "r²SCAN+rVV10 against rev-vdW-DF2": {"on_each_member's_sign": {"agree": 3, "disagree": 0}, "on_each_pair's_order": {"agree": 3, "disagree": 0}, "mean_difference": 58.3, "mean_absolute_difference_as_percent_of_the_mean_size": 7.9, "mean_absolute_difference_in_changes_between_members_as_percent_of_their_mean_size": 18.2}, "optB88-vdW against rev-vdW-DF2": {"on_each_member's_sign": {"agree": 3, "disagree": 0}, "on_each_pair's_order": {"agree": 2, "disagree": 0, "too_close_to_tell": 1}, "mean_difference": -33.3, "mean_absolute_difference_as_percent_of_the_mean_size": 4.5, "mean_absolute_difference_in_changes_between_members_as_percent_of_their_mean_size": 27.3}, "RPBE against rev-vdW-DF2": {"on_each_member's_sign": {"agree": 3, "disagree": 0}, "on_each_pair's_order": {"agree": 2, "disagree": 0, "too_close_to_tell": 1}, "mean_difference": 0.0, "mean_absolute_difference_as_percent_of_the_mean_size": 11.3, "mean_absolute_difference_in_changes_between_members_as_percent_of_their_mean_size": 81.8}}}, {"quantity": "the width of the film's window of self-limited growth up to 400 °C, in K (25 for each temperature in it)", "methods_and_checks": ["Our own mean-field simulations of thermal ALD on one face of the film, every 25 °C from 50 to 650 °C, with rate constants from plane-wave DFT: rev-vdW-DF2's structures and vibrations, and each functional's single points. Doses are 10 Pa of the precursor for 2 s and 100 Pa of each co-reactant for 10 s. optB88-vdW is close kin to rev-vdW-DF2, and RPBE has no dispersion, which can give a molecule a false barrier to landing. The model has only the film's own surface and buries free carbon only where a quantity says so, so it can miss the decomposition that ends a real window. It assumes that by-products never return, so that an uphill cycle can run, that a dose of Si or B limits itself, and that just one layer of a compound film can react in a cycle, and mixes freely. It also assumes that H and a co-reactant's own species don't crowd the precursor's, though in DFT's layers they do. Many windows rest on that, so a note gives rev-vdW-DF2's value with shared crowding where it differs. Each cycle has its own list of steps, whose choice can change a carbon-bearing precursor's growth hundreds of times, and decide whether there is any. A full layer can jam, since a step's products need their whole size in it, which can give a false lack of growth. Growth can be very sensitive to those sizes: making one residue 7% smaller cut one cycle's a hundredfold, and giving fragments that differ only in H their own sizes, in place of one, moved some onsets by over 200 K, in several functionals alike. Growth counts as the film's where it's near its composition, the precursor doesn't go on depositing with its residues, and no one foreign solid stays favoured, with over one atom a nm² of its foreign elements on the face, through all the doses (in unlimited growth, the precursor's) of the last cycle, or of most of the last ones where they swing. One usually is after some dose, so a real film may be impure. Growth doesn't count as self-limited where a longer dose of the precursor, or of a co-reactant with Al or Zn, was found to raise the deposit steeply, to several layers. All four functionals put every checked deposition from a halide, a carbonyl or RuO4 too far uphill, by about half of its enthalpy's mean size, so a lack of growth, or etching, may be false even where they agree. This model missed our pass mark against published processes (70% of each outcome right, and temperatures within 50 K, better than guessing their median and 75% in order). So did an earlier version, whose cases guided its changes. It ran at its own doses, on flat faces, and is fitted to no case, but wasn't built blind to any. Growth counted, self-limited or not, at any temperature that the paper tried, unless one foreign solid stayed favoured. The figures are rev-vdW-DF2's. Its new cases are too few for a pass. Of 6 processes that grew the metal, it grew it in 3, but all of those are just old cases with one more dose. In 6 that grew an oxide or a nitride, it grew no metal, but nothing else either. For 7 precursors, its temperatures of decomposition were a mean 219 K from the published ones (42% of the absolute temperature; +162 K with its sign), or 120 K (23%; +40 K) if their carbon can become graphite, against 85 K for guessing their median. Many of the published ones are only upper bounds, and one is disputed. On the old cases, which are no test of the changes, it grew the metal in 19 of the 24 that did (RPBE in 4, and rev-vdW-DF2 in 2 if every adsorbate crowds every other), and wrongly in 3 of the 11 that didn't. It was off by 78 K (16%; +58 K) in 18 lowest reported temperatures of growth, against 47 K for guessing, and by 267 K (50%; +255 K) in 8 of decomposition, or 126 K (24%; +37 K) with graphite, against 86 K. Temperatures outside 50 to 650 °C count as those ends, and without graphite 9 of the 15 precursors didn't decompose below 650 °C. Most of the processes that grew the metal burn the ligands of Ru, Rh or Ir, and none confirms the model's growth from a chloride, or of a silicide or an aluminide. The model also missed our pass mark on published processes for Co, Cu, Ni, Pt, W and four nitrides, with no silicide or aluminide among them. They were listed beforehand, but the model was then changed after runs on closely related cycles, and a few weren't calculated. In rev-vdW-DF2 it grew the metal in 13 of 15 that did (7 if every adsorbate crowds every other, and 4 in RPBE), though two of those were only a Cu precursor's own decomposition. The count stayed at 13 until more of nitrogen's steps were added, which made it 14, but that came after these results had been seen, so the gain is no test. It grew the metal in just 2 of 12 more that had been set aside as poorer tests. It grew a conducting nitride in 2 of 10 that did, and only from 450 °C. Of 28 that gave an oxide, another nitride or nothing, it wrongly grew the conductor in 11 (4 with that crowding), and nothing in 14. With O₂ or O₃ as the only co-reactant, all 12 processes of Co, Cu, Ni and W really gave oxides, but it gave the metal in 7. It was off by a mean 122 K (23% of the absolute temperature; +89 K with its sign) in 11 lowest reported temperatures of growth, most of all on the nitrides, against 79 K for guessing their median. In 11 temperatures of decomposition, many only bounds and none on Cu or Ni, it was off by 264 K (51%; +264 K), or 135 K (26%; +84 K) with graphite, against 66 K. Those figures count as 650 °C the 2 that didn't grow below that, and the 7 that didn't decompose (1 with graphite)."], "members": [{"member": "Mo(110)", "note": "With shared crowding, 0 K. At 375 °C, in most or all of the last cycles, rev-vdW-DF2 favours solid C after MoCp(CO)2(NO), by 0.91 eV an atom; and MoO2 after O2, by 1.53 eV an atom. The model keeps such atoms on top, for another dose to remove, so a real film may be less pure, or that solid. The precursor's carbon has no sink in the model's main runs, so any that stays shuts the face, and limits the growth by assumption. A lack of deposition by the precursor alone, or a window's upper end, is therefore no sign that it's stable. In the other limit, if its carbon can also become graphite with no barrier, which may be too easy, the precursor alone first goes on depositing at 575 °C in rev-vdW-DF2. Only bare C atoms and chains become graphite, so any other fragments can jam the face, and delay that by over 100 K. At 375 to 400 °C in rev-vdW-DF2; 375 to 400 °C in r²SCAN+rVV10; 325 °C in optB88-vdW; 325 °C in RPBE the cycles don't settle, but swing, and their mean is given. Such swings need the model's uniform layer, and may not be real. Near or below the simulated amounts of O*, DFT's layers rebuild the face or react, so their saturation is unsure, and a real face may go on reacting.", "rev-vdW-DF2": 100.0, "r²SCAN+rVV10": 25.0, "optB88-vdW": 100.0, "RPBE": 100.0}, {"member": "Mo(111)", "note": "With shared crowding, 0 K. The precursor's own deposition leaves 0 K of rev-vdW-DF2's window if its carbon can also become graphite with no barrier. At 375 °C rev-vdW-DF2 favours solid C after MoCp(CO)2(NO), by 0.74 eV an atom; and MoO2 after O2, by 1.53 eV an atom. The model keeps such atoms on top, for another dose to remove, so a real film may be less pure, or that solid. As the precursor lands, a ligand already lets go of much of its hold on the metal, so its binding includes that, and its first barriers aren't those of the whole molecule. Whether a search finds such a form is partly chance, and can make similar precursors' binding differ by over 2 eV. The precursor's carbon has no sink in the model's main runs, so any that stays shuts the face, and limits the growth by assumption. A lack of deposition by the precursor alone, or a window's upper end, is therefore no sign that it's stable. In the other limit, if its carbon can also become graphite with no barrier, which may be too easy, the precursor alone first goes on depositing at 300 °C in rev-vdW-DF2. Only bare C atoms and chains become graphite, so any other fragments can jam the face, and delay that by over 100 K. MoO3 leaves as fast as its vapour pressure in the model allows at 625 to 650 °C in rev-vdW-DF2; 300 to 375 °C in RPBE. That rate is an upper bound, and the pressure can be several powers of ten off, so any etching, onset or end of growth there is unsure. At 325 °C in RPBE the cycles don't settle, but swing, and their mean is given. Such swings need the model's uniform layer, and may not be real. Up to 400 °C the film is etched as MoO3 in only some functionals (375 °C in RPBE), so that may be their error. At 375 °C that gas's vapour pressure is about 1e-15 Pa in rev-vdW-DF2, 1e-18 Pa in r²SCAN+rVV10, 1e-16 Pa in optB88-vdW and 1e-4 Pa in RPBE. Near or below the simulated amounts of O*, DFT's layers rebuild the face or react, so their saturation is unsure, and a real face may go on reacting.", "rev-vdW-DF2": 100.0, "r²SCAN+rVV10": 75.0, "optB88-vdW": 75.0, "RPBE": 75.0}, {"member": "Mo(321)", "note": "With shared crowding, 25 K. At 350 °C rev-vdW-DF2 favours solid C after MoCp(CO)2(NO), by 0.80 eV an atom; and MoO2 after O2, by 1.55 eV an atom; and MoO2 after H2, by 0.41 eV an atom. The model keeps such atoms on top, for another dose to remove, so a real film may be less pure, or that solid. In the model all sites are alike, and each fragment and top has the best place that was found, so on this face every site can act as the step's edge, and the terraces have no paths of their own. The precursor's carbon has no sink in the model's main runs, so any that stays shuts the face, and limits the growth by assumption. A lack of deposition by the precursor alone, or a window's upper end, is therefore no sign that it's stable. In the other limit, if its carbon can also become graphite with no barrier, which may be too easy, the precursor alone first goes on depositing at 525 °C in rev-vdW-DF2. Only bare C atoms and chains become graphite, so any other fragments can jam the face, and delay that by over 100 K. MoO3 leaves as fast as its vapour pressure in the model allows at 325 to 375 °C in RPBE. That rate is an upper bound, and the pressure can be several powers of ten off, so any etching, onset or end of growth there is unsure. At 175 °C in rev-vdW-DF2; 200 °C in r²SCAN+rVV10; 175 to 250 °C in optB88-vdW the cycles don't settle, but swing, and their mean is given. Such swings need the model's uniform layer, and may not be real. Up to 400 °C the film is etched as MoO3 in only some functionals (350 °C in RPBE), so that may be their error. At 350 °C that gas's vapour pressure is about 1e-16 Pa in rev-vdW-DF2, 1e-20 Pa in r²SCAN+rVV10, 1e-17 Pa in optB88-vdW and 1e-5 Pa in RPBE. Near or below the simulated amounts of C*, N* and O*, DFT's layers rebuild the face or react, so their saturation is unsure, and a real face may go on reacting.", "rev-vdW-DF2": 125.0, "r²SCAN+rVV10": 50.0, "optB88-vdW": 100.0, "RPBE": 25.0}], "agreement": {"margin": 25.0, "all methods but RPBE": {"on_each_member's_sign": {"agree": 2, "disagree": 0, "too_close_to_tell": 1}, "on_each_pair's_order": {"agree": 0, "disagree": 0, "too_close_to_tell": 3}}, "all methods": {"on_each_member's_sign": {"agree": 1, "disagree": 0, "too_close_to_tell": 2}, "on_each_pair's_order": {"agree": 0, "disagree": 0, "too_close_to_tell": 3}}, "r²SCAN+rVV10 against rev-vdW-DF2": {"on_each_member's_sign": {"agree": 2, "disagree": 0, "too_close_to_tell": 1}, "on_each_pair's_order": {"agree": 0, "disagree": 0, "too_close_to_tell": 3}, "mean_difference": -58.3, "mean_absolute_difference_as_percent_of_the_mean_size": 53.8, "mean_absolute_difference_in_changes_between_members_as_percent_of_their_mean_size": null}, "optB88-vdW against rev-vdW-DF2": {"on_each_member's_sign": {"agree": 3, "disagree": 0}, "on_each_pair's_order": {"agree": 0, "disagree": 0, "too_close_to_tell": 3}, "mean_difference": -16.7, "mean_absolute_difference_as_percent_of_the_mean_size": 15.4, "mean_absolute_difference_in_changes_between_members_as_percent_of_their_mean_size": null}, "RPBE against rev-vdW-DF2": {"on_each_member's_sign": {"agree": 2, "disagree": 0, "too_close_to_tell": 1}, "on_each_pair's_order": {"agree": 0, "disagree": 0, "too_close_to_tell": 3}, "mean_difference": -41.7, "mean_absolute_difference_as_percent_of_the_mean_size": 38.5, "mean_absolute_difference_in_changes_between_members_as_percent_of_their_mean_size": null}}}]}